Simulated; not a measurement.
{"series": "Si in place of Co at the dislocations of Co", "what_changes": "the dislocation", "about": "These values are gathered from the members' own records, and the series may have further members that aren't given here. A pair of members is compared in the methods that have both. The methods disagree on it if two put it in opposite orders, each by more than any stated margin, and it's otherwise too close to tell if one is within that margin. Signs are counted likewise. A percentage is null where the mean size is within the margin. Agreement between methods doesn't show that they're right.", "quantities": [{"quantity": "the binding energy at the best place found, in eV (positive for attraction)", "methods_and_checks": ["Plane-wave PAW DFT, on periodic arrays of dislocations 1 to 4 nm apart. PBEsol relaxed the structures, or RPBE those of Fe, Co and Ni, and the other methods are single points. This kind of calculation narrowly missed its check against measurements. r²SCAN gave 9 of 13 bindings within a factor of 1.5 (median error 18%), while H in Al, N in Fe, O in Ta and Ag in Al were 36 to 70% too weak. Differences between like cases had 13 of 16 signs right, but a median error of 53%, where 50% was allowed. That covers only the hosts Al, Fe, Ni, Cu, Ag, Ta and W."], "members": [{"member": "basal ⟨a⟩ edge dislocation", "note": "Its record lists doubts.", "r²SCAN": 0.08}, {"member": "prismatic ⟨a⟩ edge dislocation", "note": "Its record lists doubts.", "r²SCAN": 0.3}]}]}